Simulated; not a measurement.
{"material": "Pm-3m ThTe(110) on F-43m BN(110)", "family": "metals on semiconductors and insulators", "design": {"substrate": "BN F-43m", "film": "ThTe", "fit": 1}, "method": "One abrupt interface between two stoichiometric slabs in vacuum, at 0 K, with the film strained to the substrate. Indices are on the axes of each space group's standard setting. Each crystal was relaxed beforehand in r²SCAN+rVV10 in VASP. The learned potential PET-MAD ranked its faces and endings, and with D3 chose the arrangement, and but for magnetic metals and some other magnets set the film's thinning and inner displacements and each slab's far face, which DFT holds as they are. r²SCAN+rVV10 in our DFT code (PAW, 480 eV, dipole correction) relaxed up to 6 Å on each side of the interface, and the same atoms of each slab alone, for up to three pairs of endings. The values are those of the pair with the highest work of separation less the cost of its two cuts, which is the potential's less what the bare slabs gain in DFT. Band edges are those of the unstrained bulk crystals in HSE06, plus any spin–orbit shift from r²SCAN in VASP, lined up by the atoms' potentials in each slab's middle, and followed to the interface along any field there.", "check_against_measurements": {"summary": "The barriers were compared with published measurements on 249 pairs, whatever face was measured and with a pair's two barriers related by its measured gap, and were 0.45 eV off for electrons and 0.53 for holes (root mean square), with the largest misses on wide gaps. Their differences between two substrates under one metal beat predicting none, though for electrons only narrowly without the gaps of over 5 eV, but those between two metals on one substrate didn't: they were 0.44 eV off against 0.38, though 70% of those measured at 0.2 eV or more had the right sign. The works were compared with those of 62 pairs, mostly from liquid drops on ceramics or glass and then raised by 28% (the median by which the solid metals' calculated surface energies exceed their liquids' measured surface tensions), and were 0.76 J/m² too high on average, most of all on nitrides, SiC and diamond, and their differences were worse than predicting none (1.04 against 0.54 J/m²). The dipole is unchecked. Where two metals' barriers were calculated to differ by 0.65 eV or more, the measured difference was typically a third of that, so a ranking of metals is the calculation's, and may not hold in real contacts. The 25 electron barriers that were calculated at 0.6 eV or less, with 1.5 eV or more for holes, were 0.5 eV too low on average. About a fifth of the library was added after this comparison: most of its magnets, ordered alloys and semimetals, every crystal of over 24 atoms, and those with Pr, Nd or a noble gas. Eleven electron barriers with those metals, seven of them Cr's, were then 0.77 eV off, or 0.43 without Cr on BN, which was 2.2 eV too low. Three more were stopped unfinished.", "properties": {"electron barrier": {"bar": "missed, with an error in a change of substrate of 0.63 eV, against a bar of 0.40 and 1.31 for predicting no change", "least_change_taken_as_resolved": "0.65 eV"}, "hole barrier": {"bar": "missed, with an error in a change of substrate of 0.80 eV, against a bar of 0.40 and 1.71 for predicting no change", "least_change_taken_as_resolved": "0.8 eV"}}, "failed": {"a barrier's change between two metals on one substrate": "an error of 0.44 eV, against a bar of 0.40 and 0.38 for predicting no change", "work of separation": "an error in a change of 1.04 J/m², against a bar of 0.45 and 0.54 for predicting no change"}}, "known_limit": "Against measurements of liquid metals on crystals with a gap, this method's works of separation did worse than predicting no change. They are those of ideal, clean faces, and can be many times the measured ones, above all on diamond, SiC and nitrides. Our DFT code often warns that a k-mesh, which is shifted off Γ, lacks the crystal's symmetry. For 107 bulk crystals with that warning, the HSE06 gaps were within 0.1 eV of VASP's. Its effect on the slabs is untested.", "warnings": ["Nothing tests how far the two crystals would react in time, or whether this interface could be grown. Other faces, endings or oxygen contents can give very different values."], "substrate": {"formula": "BN", "space_group": "F-43m", "lattice_lengths_A": [3.611, 3.611, 3.611], "face": "(110)", "cells_in_the_ending": 1, "outer_planes_before_relaxing": "BN, BN at 1.3 Å, BN at 2.6 Å", "on_the_relaxed_bare_face": "each element's outermost atom lies at a depth of 0.0 Å for N and 0.2 Å for B", "hse06_gap_eV": 5.79, "r2scan_rvv10_gap_without_spin_orbit_coupling_eV": 4.96, "spin_orbit_coupling_included": false, "bare_ionisation_energy_eV": 7.94, "bare_electron_affinity_eV": 2.15}, "film": {"formula": "ThTe", "space_group": "Pm-3m", "lattice_lengths_A": [3.852, 3.852, 3.852], "face": "(110)", "cells_in_the_ending": 1, "outer_planes_before_relaxing": "ThTe, ThTe at 2.7 Å", "on_the_relaxed_bare_face": "each element's outermost atom lies at a depth of 0.0 Å for Te and 0.3 Å for Th", "note": "The lattice lengths are the unstrained crystal's, and the bare levels the strained film's.", "bare_work_function_eV": 2.62}, "fit": "4 cells of ThTe(110) on 9 of BN(110), with [001] along [1-1-4], in 83.0 Å² and 238 atoms; the film is strained by −0.6% and −0.6% in the plane and +0.7% along its normal", "values": {"electron_barrier_eV": 2.46, "hole_barrier_eV": 3.33, "work_of_separation_J_per_m2": 1.32, "shortest_distance_across_A": 2.35, "interface_dipole_eV": -1.99}, "standard_errors": {}, "definitions": {"electron_barrier_eV": "The substrate's conduction edge less the Fermi level.", "hole_barrier_eV": "The Fermi level less the substrate's valence edge.", "work_of_separation_J_per_m2": "The energy to part the interface into two relaxed slabs, with the film still strained.", "shortest_distance_across_A": "The shortest distance between an atom of the substrate and one of the film.", "interface_dipole_eV": "How far joining raises the film's levels against the substrate's, from where a common vacuum level puts them."}, "search": ["the learned potential PET-MAD, with D3's dispersion, relaxed 32 placings, and has a work of separation of 1.23 J/m² for this one", "BN ends, before relaxing and in one cell of its face, in BN, BN at 1.3 Å, BN at 2.6 Å", "ThTe ends, before relaxing and in one cell of its face, in ThTe, ThTe at 2.7 Å"], "other_endings": [], "bonding": "shortest distance across 2.35 Å (Th–N, the film's atom first); contacts within 1.17 times their covalent radii and 0.7 Å of both atoms' shortest: Th–N 9.6 per nm² at 2.35–3.12 Å, Th–B 6.0 per nm² at 2.57–2.82 Å", "structure": {"cell_A": [[2.553, 7.221, 0.0], [-10.212, 3.611, 0.0], [0.0, 0.0, 40.32]], "symbols": "B N B N B N B N B N B N B N B N B N B N B N B N B N B N B N B N B N B N B N B N B N B N B N B N B N B N B N B N B N B N B N B N B N B N B N B N B N B N B N B N B N B N B N B N B N B N B N B N B N B N B N B N B N B N B N B N B N B N B N B N B N B N B N B N B N B N B N B N B N B N B N B N B N B N B N B N B N B N B N B N B N B N B N B N B N B N B N B N B N B N B N B N B N B N B N B N B N B N B N Th Te Th Te Th Te Th Te Th Te Th Te Th Te Th Te Th Te Th Te Th Te Th Te Th Te Th Te Th Te Th Te Th Te Th Te Th Te Th Te", "substrate_atoms": 198, "positions_from_the_learned_potential_A": [[-7.66, 7.03, 7.17], [-6.38, 6.38, 6.95], [-6.38, 5.41, 8.17], [-7.66, 4.53, 8.19], [-7.66, 3.61, 9.51], [-6.38, 6.32, 9.5], [-6.38, 5.42, 10.77], [-7.66, 4.51, 10.77], [-7.66, 7.22, 12.04], [-6.38, 6.32, 12.04], [-6.38, 5.42, 13.32], [-7.66, 4.51, 13.32], [-7.66, 3.61, 14.6], [-6.38, 6.32, 14.6], [-6.38, 5.42, 15.87], [-7.66, 4.51, 15.87], [-7.66, 3.62, 17.13], [-6.38, 6.32, 17.15], [-6.39, 5.4, 18.4], [-7.66, 4.56, 18.42], [-7.65, 3.62, 19.63], [-6.4, 6.4, 19.67], [-7.66, 10.64, 7.17], [-6.38, 9.99, 6.95], [-6.38, 9.02, 8.17], [-7.66, 8.14, 8.19], [-7.66, 7.22, 9.51], [-6.38, 9.93, 9.5], [-6.38, 9.03, 10.77], [-7.66, 8.12, 10.77], [-10.21, 3.61, 12.04], [-6.38, 9.93, 12.04], [-6.38, 9.03, 13.32], [-7.66, 8.12, 13.32], [-7.66, 7.22, 14.6], [-6.38, 9.93, 14.6], [-6.38, 9.03, 15.87], [-7.66, 8.12, 15.87], [-7.66, 7.23, 17.11], [-6.38, 9.94, 17.15], [-6.37, 9.05, 18.43], [-7.66, 8.18, 18.43], [-7.67, 7.11, 19.4], [-6.39, 9.98, 19.72], [-5.11, 7.03, 7.17], [-3.83, 6.38, 6.95], [-3.83, 5.41, 8.17], [-5.11, 4.53, 8.19], [-5.11, 3.61, 9.51], [-3.83, 6.32, 9.5], [-3.83, 5.42, 10.77], [-5.11, 4.51, 10.77], [-5.11, 7.22, 12.04], [-3.83, 6.32, 12.04], [-3.83, 5.42, 13.32], [-5.11, 4.51, 13.32], [-5.11, 3.61, 14.6], [-3.83, 6.32, 14.6], [-3.83, 5.42, 15.87], [-5.11, 4.51, 15.87], [-5.11, 3.6, 17.11], [-3.84, 6.32, 17.14], [-3.84, 5.4, 18.42], [-5.11, 4.52, 18.48], [-5.13, 3.41, 19.52], [-3.84, 6.37, 19.68], [-7.66, 3.42, 7.17], [-6.38, 2.76, 6.95], [-3.83, 9.02, 8.17], [-5.11, 8.14, 8.19], [-5.11, 7.22, 9.51], [-6.38, 2.71, 9.5], [-3.83, 9.03, 10.77], [-5.11, 8.12, 10.77], [-7.66, 3.61, 12.04], [-6.38, 2.71, 12.04], [-3.83, 9.03, 13.32], [-5.11, 8.12, 13.32], [-5.11, 7.22, 14.6], [-6.38, 2.71, 14.6], [-3.83, 9.03, 15.87], [-5.11, 8.12, 15.87], [-5.11, 7.23, 17.11], [-6.39, 2.71, 17.16], [-3.84, 9.04, 18.45], [-5.11, 8.16, 18.45], [-5.1, 7.08, 19.48], [-6.41, 2.74, 19.73], [-2.55, 7.03, 7.17], [-1.28, 6.38, 6.95], [-1.28, 5.41, 8.17], [-2.55, 4.53, 8.19], [-2.55, 3.61, 9.51], [-1.28, 6.32, 9.5], [-1.28, 5.42, 10.77], [-2.55, 4.51, 10.77], [-2.55, 7.22, 12.04], [-1.28, 6.32, 12.04], [-1.28, 5.42, 13.32], [-2.55, 4.51, 13.32], [-2.55, 3.61, 14.6], [-1.28, 6.32, 14.6], [-1.28, 5.42, 15.87], [-2.55, 4.51, 15.87], [-2.56, 3.61, 17.13], [-1.29, 6.32, 17.16], [-1.29, 5.41, 18.42], [-2.56, 4.54, 18.43], [-2.56, 3.58, 19.64], [-1.3, 6.35, 19.71], [-5.11, 3.42, 7.17], [-3.83, 2.76, 6.95], [-3.83, 1.8, 8.17], [-2.55, 8.14, 8.19], [-2.55, 7.22, 9.51], [-3.83, 2.71, 9.5], [-3.83, 1.81, 10.77], [-2.55, 8.12, 10.77], [-5.11, 3.61, 12.04], [-3.83, 2.71, 12.04], [-3.83, 1.81, 13.32], [-2.55, 8.12, 13.32], [-2.55, 7.22, 14.6], [-3.83, 2.71, 14.6], [-3.83, 1.81, 15.87], [-2.55, 8.12, 15.87], [-2.57, 7.21, 17.11], [-3.84, 2.71, 17.14], [-3.83, 1.8, 18.4], [-2.56, 8.14, 18.45], [-2.58, 7.04, 19.45], [-3.83, 2.72, 19.67], [-0.0, 3.42, 7.17], [-8.94, 6.38, 6.95], [-8.94, 5.41, 8.17], [-0.0, 0.92, 8.19], [-7.66, 10.83, 9.51], [-8.94, 6.32, 9.5], [-8.94, 5.42, 10.77], [0.0, 0.9, 10.77], [0.0, 3.61, 12.04], [-8.94, 6.32, 12.04], [-8.94, 5.42, 13.32], [0.0, 0.9, 13.32], [-7.66, 10.83, 14.6], [-8.94, 6.32, 14.6], [-8.94, 5.42, 15.87], [0.0, 0.9, 15.87], [2.55, 7.22, 17.12], [-8.94, 6.33, 17.16], [-8.93, 5.42, 18.43], [0.0, 0.95, 18.47], [-7.68, 10.66, 19.47], [-8.9, 6.41, 19.72], [-0.0, 7.03, 7.17], [1.28, 6.38, 6.95], [1.28, 5.41, 8.17], [-0.0, 4.53, 8.19], [0.0, 3.61, 9.51], [1.28, 6.32, 9.5], [1.28, 5.42, 10.77], [0.0, 4.51, 10.77], [0.0, 7.22, 12.04], [1.28, 6.32, 12.04], [1.28, 5.42, 13.32], [0.0, 4.51, 13.32], [0.0, 3.61, 14.6], [1.28, 6.32, 14.6], [1.28, 5.42, 15.87], [0.0, 4.51, 15.87], [-0.01, 3.61, 17.12], [1.27, 6.32, 17.14], [1.26, 5.44, 18.44], [-0.01, 4.53, 18.46], [0.01, 3.45, 19.52], [1.27, 6.39, 19.66], [-2.55, 3.42, 7.17], [-1.28, 2.76, 6.95], [-1.28, 1.8, 8.17], [-2.55, 0.92, 8.19], [0.0, 7.22, 9.51], [-1.28, 2.71, 9.5], [-1.28, 1.81, 10.77], [0.0, 8.12, 10.77], [-2.55, 3.61, 12.04], [-1.28, 2.71, 12.04], [-1.28, 1.81, 13.32], [-2.55, 0.9, 13.32], [0.0, 7.22, 14.6], [-1.28, 2.71, 14.6], [-1.28, 1.81, 15.87], [-2.55, 0.9, 15.87], [0.0, 7.22, 17.13], [-1.28, 2.71, 17.16], [-1.29, 1.81, 18.43], [-2.56, 0.93, 18.43], [-0.0, 7.16, 19.62], [-1.28, 2.75, 19.74], [-6.7, 6.38, 33.03], [-3.5, 7.29, 33.37], [-4.14, 5.48, 30.53], [-6.06, 8.19, 30.48], [-6.69, 6.38, 27.78], [-3.5, 7.28, 27.78], [-4.12, 5.58, 25.1], [-6.02, 8.2, 25.01], [-7.17, 5.98, 21.95], [-3.15, 7.58, 22.5], [-1.59, 4.58, 33.03], [1.6, 5.48, 33.37], [0.97, 3.68, 30.53], [-0.95, 6.38, 30.48], [-1.59, 4.58, 27.78], [1.6, 5.48, 27.78], [0.92, 3.59, 25.12], [-0.95, 6.33, 25.08], [-1.53, 4.98, 21.89], [1.63, 5.22, 22.5], [-5.42, 10.0, 33.03], [-4.78, 3.68, 33.37], [-2.86, 9.09, 30.53], [-7.33, 4.58, 30.48], [-5.42, 9.99, 27.78], [-4.78, 3.67, 27.78], [-5.37, 1.98, 25.15], [-7.37, 4.58, 25.02], [-5.41, 9.73, 21.98], [-4.83, 4.01, 22.48], [-0.31, 8.19, 33.03], [0.33, 1.87, 33.37], [2.24, 7.29, 30.53], [-2.23, 2.77, 30.48], [-0.31, 8.19, 27.78], [0.33, 1.87, 27.78], [2.18, 7.18, 25.14], [-2.25, 2.78, 24.95], [-2.8, 1.75, 21.72], [0.19, 1.56, 22.54]], "relaxed_positions_A": [[-7.66, 7.03, 7.17], [-6.38, 6.38, 6.95], [-6.38, 5.41, 8.17], [-7.66, 4.53, 8.19], [-7.66, 3.61, 9.51], [-6.38, 6.32, 9.5], [-6.38, 5.42, 10.77], [-7.66, 4.51, 10.77], [-7.66, 7.22, 12.04], [-6.38, 6.32, 12.04], [-6.38, 5.42, 13.32], [-7.66, 4.51, 13.32], [-7.66, 3.61, 14.6], [-6.38, 6.32, 14.6], [-6.38, 5.42, 15.87], [-7.66, 4.51, 15.87], [-7.66, 3.6, 17.14], [-6.38, 6.31, 17.14], [-6.38, 5.4, 18.43], [-7.65, 4.53, 18.42], [-7.63, 3.64, 19.68], [-6.41, 6.35, 19.65], [-7.66, 10.64, 7.17], [-6.38, 9.99, 6.95], [-6.38, 9.02, 8.17], [-7.66, 8.14, 8.19], [-7.66, 7.22, 9.51], [-6.38, 9.93, 9.5], [-6.38, 9.03, 10.77], [-7.66, 8.12, 10.77], [-10.21, 3.61, 12.04], [-6.38, 9.93, 12.04], [-6.38, 9.03, 13.32], [-7.66, 8.12, 13.32], [-7.66, 7.22, 14.6], [-6.38, 9.93, 14.6], [-6.38, 9.03, 15.87], [-7.66, 8.12, 15.87], [-7.66, 7.21, 17.11], [-6.39, 9.93, 17.14], [-6.35, 9.03, 18.45], [-7.65, 8.16, 18.41], [-7.66, 7.08, 19.39], [-6.38, 9.98, 19.69], [-5.11, 7.03, 7.17], [-3.83, 6.38, 6.95], [-3.83, 5.41, 8.17], [-5.11, 4.53, 8.19], [-5.11, 3.61, 9.51], [-3.83, 6.32, 9.5], [-3.83, 5.42, 10.77], [-5.11, 4.51, 10.77], [-5.11, 7.22, 12.04], [-3.83, 6.32, 12.04], [-3.83, 5.42, 13.32], [-5.11, 4.51, 13.32], [-5.11, 3.61, 14.6], [-3.83, 6.32, 14.6], [-3.83, 5.42, 15.87], [-5.11, 4.51, 15.87], [-5.11, 3.59, 17.14], [-3.84, 6.31, 17.15], [-3.83, 5.41, 18.48], [-5.1, 4.5, 18.47], [-5.11, 3.39, 19.52], [-3.83, 6.33, 19.72], [-7.66, 3.42, 7.17], [-6.38, 2.76, 6.95], [-3.83, 9.02, 8.17], [-5.11, 8.14, 8.19], [-5.11, 7.22, 9.51], [-6.38, 2.71, 9.5], [-3.83, 9.03, 10.77], [-5.11, 8.12, 10.77], [-7.66, 3.61, 12.04], [-6.38, 2.71, 12.04], [-3.83, 9.03, 13.32], [-5.11, 8.12, 13.32], [-5.11, 7.22, 14.6], [-6.38, 2.71, 14.6], [-3.83, 9.03, 15.87], [-5.11, 8.12, 15.87], [-5.1, 7.22, 17.16], [-6.38, 2.7, 17.15], [-3.85, 9.0, 18.47], [-5.11, 8.13, 18.46], [-5.11, 7.17, 19.76], [-6.39, 2.72, 19.71], [-2.55, 7.03, 7.17], [-1.28, 6.38, 6.95], [-1.28, 5.41, 8.17], [-2.55, 4.53, 8.19], [-2.55, 3.61, 9.51], [-1.28, 6.32, 9.5], [-1.28, 5.42, 10.77], [-2.55, 4.51, 10.77], [-2.55, 7.22, 12.04], [-1.28, 6.32, 12.04], [-1.28, 5.42, 13.32], [-2.55, 4.51, 13.32], [-2.55, 3.61, 14.6], [-1.28, 6.32, 14.6], [-1.28, 5.42, 15.87], [-2.55, 4.51, 15.87], [-2.56, 3.6, 17.15], [-1.28, 6.31, 17.14], [-1.29, 5.39, 18.42], [-2.56, 4.51, 18.43], [-2.55, 3.59, 19.68], [-1.3, 6.3, 19.67], [-5.11, 3.42, 7.17], [-3.83, 2.76, 6.95], [-3.83, 1.8, 8.17], [-2.55, 8.14, 8.19], [-2.55, 7.22, 9.51], [-3.83, 2.71, 9.5], [-3.83, 1.81, 10.77], [-2.55, 8.12, 10.77], [-5.11, 3.61, 12.04], [-3.83, 2.71, 12.04], [-3.83, 1.81, 13.32], [-2.55, 8.12, 13.32], [-2.55, 7.22, 14.6], [-3.83, 2.71, 14.6], [-3.83, 1.81, 15.87], [-2.55, 8.12, 15.87], [-2.56, 7.21, 17.13], [-3.84, 2.7, 17.14], [-3.82, 1.78, 18.44], [-2.55, 8.11, 18.45], [-2.58, 7.01, 19.49], [-3.82, 2.7, 19.68], [-0.0, 3.42, 7.17], [-8.94, 6.38, 6.95], [-8.94, 5.41, 8.17], [-0.0, 0.92, 8.19], [-7.66, 10.83, 9.51], [-8.94, 6.32, 9.5], [-8.94, 5.42, 10.77], [0.0, 0.9, 10.77], [0.0, 3.61, 12.04], [-8.94, 6.32, 12.04], [-8.94, 5.42, 13.32], [0.0, 0.9, 13.32], [-7.66, 10.83, 14.6], [-8.94, 6.32, 14.6], [-8.94, 5.42, 15.87], [0.0, 0.9, 15.87], [2.55, 7.21, 17.13], [-8.94, 6.32, 17.14], [-8.92, 5.39, 18.44], [0.01, 0.92, 18.45], [-7.68, 10.64, 19.49], [-8.89, 6.39, 19.7], [-0.0, 7.03, 7.17], [1.28, 6.38, 6.95], [1.28, 5.41, 8.17], [-0.0, 4.53, 8.19], [0.0, 3.61, 9.51], [1.28, 6.32, 9.5], [1.28, 5.42, 10.77], [0.0, 4.51, 10.77], [0.0, 7.22, 12.04], [1.28, 6.32, 12.04], [1.28, 5.42, 13.32], [0.0, 4.51, 13.32], [0.0, 3.61, 14.6], [1.28, 6.32, 14.6], [1.28, 5.42, 15.87], [0.0, 4.51, 15.87], [-0.0, 3.6, 17.13], [1.27, 6.32, 17.13], [1.27, 5.43, 18.45], [0.0, 4.52, 18.44], [0.03, 3.44, 19.51], [1.28, 6.36, 19.65], [-2.55, 3.42, 7.17], [-1.28, 2.76, 6.95], [-1.28, 1.8, 8.17], [-2.55, 0.92, 8.19], [0.0, 7.22, 9.51], [-1.28, 2.71, 9.5], [-1.28, 1.81, 10.77], [0.0, 8.12, 10.77], [-2.55, 3.61, 12.04], [-1.28, 2.71, 12.04], [-1.28, 1.81, 13.32], [-2.55, 0.9, 13.32], [0.0, 7.22, 14.6], [-1.28, 2.71, 14.6], [-1.28, 1.81, 15.87], [-2.55, 0.9, 15.87], [-0.01, 7.22, 17.15], [-1.28, 2.7, 17.15], [-1.28, 1.8, 18.45], [-2.55, 0.92, 18.44], [-0.0, 7.15, 19.71], [-1.25, 2.76, 19.73], [-6.55, 6.42, 33.17], [-3.35, 7.32, 33.51], [-3.99, 5.52, 30.67], [-5.91, 8.22, 30.61], [-6.54, 6.41, 27.92], [-3.35, 7.32, 27.92], [-3.94, 5.62, 25.17], [-5.87, 8.25, 25.21], [-7.03, 5.89, 21.87], [-3.01, 7.64, 22.59], [-1.44, 4.61, 33.17], [1.75, 5.52, 33.51], [1.12, 3.71, 30.67], [-0.8, 6.42, 30.61], [-1.44, 4.61, 27.92], [1.75, 5.51, 27.92], [1.08, 3.6, 25.19], [-0.79, 6.36, 25.27], [-1.53, 5.1, 21.78], [1.66, 5.1, 22.5], [-5.27, 10.03, 33.17], [-4.63, 3.71, 33.51], [-2.71, 9.13, 30.67], [-7.18, 4.61, 30.61], [-5.27, 10.03, 27.92], [-4.63, 3.71, 27.92], [-5.21, 2.01, 25.21], [-7.18, 4.64, 25.25], [-5.38, 9.49, 21.84], [-4.66, 4.02, 22.56], [-0.17, 8.22, 33.17], [0.48, 1.91, 33.51], [2.39, 7.32, 30.67], [-2.08, 2.81, 30.61], [-0.16, 8.22, 27.92], [0.48, 1.9, 27.92], [2.34, 7.19, 25.2], [-2.09, 2.79, 25.2], [-2.63, 1.83, 21.71], [0.34, 1.44, 22.55]], "largest_force_eV_per_A": 0.208}, "run_times": ["structure search with the learned potential PET-MAD and D3 (238 atoms): 759 s on 16 vCPUs (AMD EPYC).", "r²SCAN+rVV10 potentials and edges of a bulk crystal in our DFT code (2 atoms): 5 s on 16 vCPUs (AMD EPYC).", "HSE06 band edges of a bulk crystal in our DFT code (2 atoms): 6 s on 16 vCPUs (AMD EPYC).", "r²SCAN+rVV10 relaxation of a slab in our DFT code, 4 runs (40 to 238 atoms): 75 to 1,823 s each on 16 vCPUs (AMD EPYC, Intel Xeon).", "r²SCAN+rVV10 single point of a slab in our DFT code, 3 runs (40 to 238 atoms): 67 to 434 s each on 16 vCPUs (AMD EPYC, Intel Xeon)."]}